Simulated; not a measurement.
{"film": "amorphous In–Ga–Zn oxide (In:Ga:Zn = 2:1:2)", "defect": "an added N₂ molecule", "series": "N₂ molecules in amorphous In–Ga–Zn oxide (In:Ga:Zn = 2:1:2), from site to site", "method": "Plane-wave PAW DFT in our DFT code, at the one k-point (¼, ¼, ¼) and at the film's own fixed lattice. r²SCAN found the structures, with the middle of a smooth cutoff at 330 eV in the searches and then at 540 eV. HSE06, DD-PBE0 and HISS are single points at those structures, at 510 eV. DD-PBE0 has 1/ε∞ = 0.265 of exact exchange, by the film's calculated ε∞, and HISS is a double range-separated hybrid. An even number of electrons was relaxed without spin, and then tested for a lower magnetic state in r²SCAN, but not in the hybrids. \"HSE06, relaxed\" is no single point, but has each structure converged again in HSE06. At each charge DFT relaxed starting structures about the site. Where a first round of those gave a form of the wanted sort, with an even number of electrons, a learned potential proposed more. The lowest form of that sort was taken, which needn't be the lowest in the cell. Where hops were searched, it then settled, step by step, into any lower minimum that it reaches with its charge kept, either over less than 0.2 eV or, if that minimum is no hop away, by a way no higher than its lowest hop. The film wasn't annealed about it. Only whole, neutral N₂ was searched. The first starts lay within about 3.5 Å of the chosen O, and were followed wherever they relaxed to. No dispersion correction was added, which would lower a molecule's energy in the film. Its turning and rattling are treated as harmonic vibrations, which is crude in a wide void. A hop moves the defect by over 1.5 Å, or changes which anions are bonded to each other. It keeps its charge all the way, and in r²SCAN has a barrier back of at least 0.15 eV. Ways on which the charge leaves for a band weren't aimed at, and don't count. A hop may only cross the void that it's in, and leaving that can take several times as much, so the lowest doesn't show how mobile it is. It starts beside its cell's widest void, so the barriers to leaving that are probably higher than those between narrower places. A hop's barrier is r²SCAN's highest saddle over the start, with no zero-point energy or correction for images. Where it has several, those within 0.1 eV of that one were tested too, and some lower ones, as where its prefactor is large. Its rate adds the waiting time over any of them that lengthens the wait by a quarter or more in some method. An untested one may still be the slowest. A rate is along that one way, and counts no time in any minimum but the start. A hop's end may fall further. A single hop may be undone, so these aren't the activation energies of diffusion. Climbing-image nudged elastic bands (NEBs) ran towards the likeliest neighbouring minima. A saddle was sought at each hump, and any that converged was relaxed down both sides, until saddles, or NEBs with no hump, joined the two ends, or a few rounds had run. The lowest hops found are given, with each sort of end in turn. Rates are from harmonic transition-state theory with quantum modes and no thermal expansion, times Skodje and Truhlar's tunnelling factor for a parabolic barrier. A prefactor is one saddle's rate divided by exp(−barrier/kT), so it includes the zero-point energy, which the barrier leaves out. Every method's rate has r²SCAN's prefactor, in which any other mode within 15 cm⁻¹ of zero counts as 15. The modes are the whole cell's, at the lower cutoff. Structures and charges are r²SCAN's. A way that was still unjoined after a few rounds of NEBs was dropped, unless those put it under every joined hop, in which case more were run. In, Ga and Zn count as bonded to O, F or N within 2.65, 2.35 and 2.5 Å, and to Cl within 0.35 more. Two anions are bonded within 2.1 Å, or 2.3 with Cl. A metal's count of O leaves out an added O₂. Its bond to O is broken or made if it passes that length by 0.15 Å on both sides.", "film's_making": "The film is modelled by 7 cubic, periodic and stoichiometric cells of 161 atoms, with no surface and no hydrogen of their own. A learned potential cooled each from a melt, at 10 K/ps from 1,900 to 700 K, at no pressure. 1 more of this film's cells was dropped for beginning to crystallise. r²SCAN relaxed the cells to zero pressure, though a cube keeps a shear stress of about 1 GPa, and aged them: it put a vacancy (neutral, and +2) or a proton at each O, or a hydride beside each metal atom, relaxed, undid that and relaxed again, and kept any form that was over 0.04 eV lower with no O–O or metal–metal bond. A wider search can still find lower ones. A sputtered or ALD film isn't made so, and its structure may differ.", "known_errors": "At 14 sites of seven such defects in two compositions, r²SCAN's search was repeated with about twice the starts and paths. Two, of F and Cl in an O's place, found lower starts and hadn't ended. Of the others' 14 lowest barriers, eight stayed within 0.05 eV, and six fell, by 3 to 23%, so a lower hop is often missed. Converged again in cells four times as large, in r²SCAN at the lower cutoff, 13 barriers moved by 0.06 eV (root mean square; 4% of their mean), and one of them by about 20%. Another, which moves 26 atoms, didn't converge there. At the same structures, 94 r²SCAN barriers, none of them O₂'s, differed in VASP by 0.05 eV (root mean square; 4% of their mean), and the oxide ion's by 9%. Against the RPA at the same structures, 131 barriers of F, Cl, N₂ and the oxide ion differed by 8% in r²SCAN, 4% in HSE06, 5% in DD-PBE0 and 14% in HISS (root mean squares, over their mean of 1.3 eV). These defects' prefactors weren't tested, and nor was the harmonic approximation.", "lab_check": "We know of no measured barrier or rate that is surely this defect's, so these values are unchecked.", "cell": {"atoms": "In28 Ga14 Zn28 O91", "side_Å": 12.69, "film's_density_g/cm³": 6.03}, "site": "cell 7, site 152, an O that was chosen beside its cell's widest void", "charges": [{"charge": "0", "start": {"it_is": "an N₂ molecule", "bonds": ["N–N at 1.095 Å"], "its_anions": [{"atom": "N", "its_metals_(and_how_many_O_each_has)": "In at 2.59 Å (5 O)", "Bader_charge_e": -0.09}, {"atom": "N", "its_metals_(and_how_many_O_each_has)": "none", "Bader_charge_e": -0.01}]}, "search": "12 relaxations at neighbouring places, 13 NEBs and 10 saddles, some of which may be the same", "hops": [{"hop": "N₂ moves to another place", "its_move_Å": 4.15, "saddles_on_the_way": 2, "film's_change": {"furthest_move": "N by 4.42 Å", "move_over_0.5_Å": "2 N, 4 O, 1 In and 1 Zn", "bonds_broken": "3 In–O and 1 Zn–O", "bonds_made": "1 In–O, 1 Ga–O and 4 Zn–O"}, "saddle": {"its_unstable_mode_moves_most": "N", "bonds": ["N–N at 1.100 Å"], "its_anions": [{"atom": "N", "its_metals_(and_how_many_O_each_has)": "In at 2.60 Å (4 O)", "Bader_charge_e": -0.13}, {"atom": "N", "its_metals_(and_how_many_O_each_has)": "none", "Bader_charge_e": -0.01}], "atoms_within_3.5_Å_of_the_moving_N_xyz": "N 0.00 0.00 0.00; N -0.95 -0.32 -0.46; O -0.68 1.82 1.58; O 1.96 -1.42 -0.81; Zn 0.90 -0.88 -2.22; In 1.44 -1.86 1.11; O -0.68 1.76 -1.88; O 0.31 -1.00 2.51; O -2.41 -0.84 1.30; Ga -1.34 2.58 -0.23; In 1.33 2.41 1.50; In -1.48 0.18 2.87; O -0.86 -1.10 -2.98; O -1.25 -3.13 -0.67; Ga -2.18 -2.59 0.86; O -2.99 1.80 -0.02"}, "end": {"it_is": "an N₂ molecule", "bonds": ["N–N at 1.098 Å"], "its_anions": [{"atom": "N", "its_metals_(and_how_many_O_each_has)": "Zn at 2.35 Å (4 O)", "Bader_charge_e": -0.1}, {"atom": "N", "its_metals_(and_how_many_O_each_has)": "none", "Bader_charge_e": -0.05}]}, "end_over_the_start_eV": {"r²SCAN": 1.68, "HSE06": 1.82, "DD-PBE0": 1.84, "HISS": 2.06, "HSE06, relaxed": 1.82}, "barrier_eV": {"r²SCAN": 1.97, "HSE06": 2.11, "DD-PBE0": 2.13, "HISS": 2.34, "HSE06, relaxed": 2.1}, "barrier's_range_across_methods": {"eV": 0.37, "percent_of_their_mean": 17}, "notes": ["It has no rates, as the start or the saddle has another imaginary mode, or the saddle none."]}], "barriers_of_the_other_hops_that_were_found,_in_r²SCAN_at_the_lower_cutoff_eV": [2.48, 2.57, 3.5]}], "note_on_the_runs": "A run of rough relaxations has up to four, with the time of all and the steps of the longest.", "run_times": ["rough r²SCAN relaxations of a search, in our DFT code, 3 runs (163 atoms): 482 to 855 s each on 4 vCPUs (AMD EPYC).", "rough r²SCAN bands, with their saddles and descents, in our DFT code, 13 runs (163 atoms): 293 to 7,059 s each on 4 vCPUs (AMD EPYC, AMD EPYC 9755, Intel Xeon).", "r²SCAN saddle search and single point, in our DFT code (163 atoms): 340 s on 8 vCPUs (AMD EPYC 9755).", "single points in HSE06, DD-PBE0, HISS, with the search for lower states, in our DFT code, 2 runs (163 atoms): 38 to 43 s each on one H100.", "HSE06 saddle search and single point, in our DFT code (163 atoms): 51 s on one H100.", "r²SCAN relaxation and single point, in our DFT code (163 atoms): 232 s on 8 vCPUs (AMD EPYC 9755).", "HSE06 relaxation and single point, in our DFT code (163 atoms): 23 s on one H100.", "the whole cell's rough r²SCAN force constants, by finite differences, in our DFT code, 2 runs (163 atoms): 184 to 210 s each on one H100."]}